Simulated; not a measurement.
{"formula": "Nb4MoMn", "space_group": "P4/mmm", "property": "Bader charges", "method": {"name": "r²SCAN, with Bader's analysis of the density", "program": "our DFT code", "known_error": "In our tests on over 100 crystals, our DFT code's and VASP's mean charges of an element differed by 0.01 e in the median, and by about 0.3 e at most, in perchlorates, where our DFT code's match a calculation with all the electrons."}, "notes": ["Sites are numbered by element in the order of the structure's list, and are given only where an element's atoms differ by 0.05 e or more.", "A Bader charge is not an oxidation state: in a salt it's usually smaller, and in an alloy it also counts how the atoms share the space.", "Our own script averages the atoms' charges, and gives any maximum of the density on a bond between two like atoms of a non-metal or metalloid to those atoms.", "Electrons between the atoms, as in an electride, count as an atom's unless the density has a maximum there."], "structure": {"cell": {"a": 3.175, "c": 9.739}, "sites": [["Nb", "2g", 0, 0, 0.3472], ["Nb", "2h", 0.5, 0.5, 0.164], ["Mo", "1a", 0, 0, 0], ["Mn", "1d", 0.5, 0.5, 0.5]], "relaxed_in": "r²SCAN", "starting_structure": "a guess, made by putting other elements into a known structure and scaling its cell"}, "values": {"mean_charges_e": {"Nb": 0.33, "Mo": -0.61, "Mn": -0.72}, "charges_of_unlike_sites_e": {"Nb1": 0.36, "Nb2": 0.31}, "mean_basin_volumes_Å3": {"Nb": 16.2, "Mo": 18.0, "Mn": 15.2}}, "ground_state": {"method": "r²SCAN", "program": "our DFT code", "energy_above_hull_meV_per_atom": 47, "magnetic_order": "none"}, "run_times": {"this_property": ["Our DFT code, r²SCAN single point with Bader charges (6 atoms, 864 k-points): 20 s on 4 vCPUs (AMD EPYC)."]}}